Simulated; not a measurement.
{"series": "Local modes of Mg_B–H_i in bulk hexagonal BN, by charge", "what_changes": "the charge", "about": "These values are gathered from the members' own records, and the series may have further members that aren't given here. A pair of members is compared in the methods that have both. The methods disagree on it if two put it in opposite orders, each by more than any stated margin, and it's otherwise too close to tell if one is within that margin. Signs are counted likewise. A percentage is null where the mean size is within the margin. Agreement between methods doesn't show that they're right.", "quantities": [{"quantity": "the harmonic wavenumber of the highest local vibrational mode of the defect's light atoms and their neighbours, in cm⁻¹", "methods_and_checks": ["Plane-wave PAW DFT in VASP, by finite displacements, in cells of 64 to 224 sites. Each method relaxes the defect itself, on one fixed lattice. A mode counts as local only outside the host's phonon bands, so a defect with none may still vibrate faster than one whose mode lies in a gap between them. Another method's value is for the mode that is highest in r²SCAN, though it may not be that method's own highest. It's r²SCAN's value times their ratio, which may be from a smaller cell or fewer k-points. A small v is a vacancy. For modes of H, r²SCAN passed a check against 43 measured lines, mostly stretches, in Si, Ge, III–V and II–VI compounds and oxides. Taking the anharmonic fundamental where one is given, it was 3.3% off on average and 12% at worst, and its changes between defects in one host were 15% off, with the right sign in all 61 that were over 3%. Ten of those stretches have only a harmonic value, which was 5% too high on average. With the same anharmonic shifts, HSE06 was about 4% off (mostly too high), PBEsol 6% (mostly too low) and RPBE 3%."], "members": [{"member": "0", "note": "In r²SCAN it lies 118% above the host's phonon bands. The light atom with the largest share is H (93%), which is nearest to N at 1.02 Å and Mg at 2.02 Å.", "r²SCAN": 3354.0, "HSE06": 3399.0, "PBEsol": 3201.0, "RPBE": 3313.0}, {"member": "+1", "note": "In r²SCAN it lies 123% above the host's phonon bands. The light atom with the largest share is H (93%), which is nearest to N at 1.02 Å and Mg at 2.13 Å.", "r²SCAN": 3431.0, "HSE06": 3446.0, "PBEsol": 3299.0, "RPBE": 3399.0}], "agreement": {"margin": 10.0, "all methods": {"on_each_member's_sign": {"agree": 2, "disagree": 0}, "on_each_pair's_order": {"agree": 1, "disagree": 0}}, "HSE06 against r²SCAN": {"on_each_member's_sign": {"agree": 2, "disagree": 0}, "on_each_pair's_order": {"agree": 1, "disagree": 0}, "mean_difference": 30.0, "mean_absolute_difference_as_percent_of_the_mean_size": 0.9, "mean_absolute_difference_in_changes_between_members_as_percent_of_their_mean_size": 39.0}, "PBEsol against r²SCAN": {"on_each_member's_sign": {"agree": 2, "disagree": 0}, "on_each_pair's_order": {"agree": 1, "disagree": 0}, "mean_difference": -142.0, "mean_absolute_difference_as_percent_of_the_mean_size": 4.2, "mean_absolute_difference_in_changes_between_members_as_percent_of_their_mean_size": 27.3}, "RPBE against r²SCAN": {"on_each_member's_sign": {"agree": 2, "disagree": 0}, "on_each_pair's_order": {"agree": 1, "disagree": 0}, "mean_difference": -36.5, "mean_absolute_difference_as_percent_of_the_mean_size": 1.1, "mean_absolute_difference_in_changes_between_members_as_percent_of_their_mean_size": 11.7}}}]}